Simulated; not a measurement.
{"material": "Pm-3m ScAl₃(100) on C2/c SrAl₄O₇(100)", "family": "metals on semiconductors and insulators", "design": {"substrate": "SrAl4O7", "film": "ScAl3", "fit": 1}, "method": "One abrupt interface between two stoichiometric slabs in vacuum, at 0 K, with the film strained to the substrate. Indices are on the axes of each space group's standard setting. Each crystal was relaxed beforehand in r²SCAN+rVV10 in VASP. The learned potential PET-MAD ranked its faces and endings, and with D3 chose the arrangement, and but for magnetic metals and some other magnets set the film's thinning and inner displacements and each slab's far face, which DFT holds as they are. r²SCAN+rVV10 in our DFT code (PAW, 480 eV, dipole correction) relaxed up to 6 Å on each side of the interface, and the same atoms of each slab alone, for up to three pairs of endings. The values are those of the pair with the highest work of separation less the cost of its two cuts, which is the potential's less what the bare slabs gain in DFT. Band edges are those of the unstrained bulk crystals in HSE06, plus any spin–orbit shift from r²SCAN in VASP, lined up by the atoms' potentials in each slab's middle, and followed to the interface along any field there.", "check_against_measurements": {"summary": "The barriers were compared with published measurements on 249 pairs, whatever face was measured and with a pair's two barriers related by its measured gap, and were 0.45 eV off for electrons and 0.53 for holes (root mean square), with the largest misses on wide gaps. Their differences between two substrates under one metal beat predicting none, though for electrons only narrowly without the gaps of over 5 eV, but those between two metals on one substrate didn't: they were 0.44 eV off against 0.38, though 70% of those measured at 0.2 eV or more had the right sign. The works were compared with those of 62 pairs, mostly from liquid drops on ceramics or glass and then raised by 28% (the median by which the solid metals' calculated surface energies exceed their liquids' measured surface tensions), and were 0.76 J/m² too high on average, most of all on nitrides, SiC and diamond, and their differences were worse than predicting none (1.04 against 0.54 J/m²). The dipole is unchecked. Where two metals' barriers were calculated to differ by 0.65 eV or more, the measured difference was typically a third of that, so a ranking of metals is the calculation's, and may not hold in real contacts. The 25 electron barriers that were calculated at 0.6 eV or less, with 1.5 eV or more for holes, were 0.5 eV too low on average. About a fifth of the library was added after this comparison: most of its magnets, ordered alloys and semimetals, every crystal of over 24 atoms, and those with Pr, Nd or a noble gas. Eleven electron barriers with those metals, seven of them Cr's, were then 0.77 eV off, or 0.43 without Cr on BN, which was 2.2 eV too low. Three more were stopped unfinished.", "properties": {"electron barrier": {"bar": "missed, with an error in a change of substrate of 0.63 eV, against a bar of 0.40 and 1.31 for predicting no change", "least_change_taken_as_resolved": "0.65 eV"}, "hole barrier": {"bar": "missed, with an error in a change of substrate of 0.80 eV, against a bar of 0.40 and 1.71 for predicting no change", "least_change_taken_as_resolved": "0.8 eV"}}, "failed": {"a barrier's change between two metals on one substrate": "an error of 0.44 eV, against a bar of 0.40 and 0.38 for predicting no change", "work of separation": "an error in a change of 1.04 J/m², against a bar of 0.45 and 0.54 for predicting no change"}}, "known_limit": "Against measurements of liquid metals on crystals with a gap, this method's works of separation did worse than predicting no change. They are those of ideal, clean faces, and can be many times the measured ones, above all on diamond, SiC and nitrides.", "warnings": ["Nothing tests how far the two crystals would react in time, or whether this interface could be grown. Other faces, endings or oxygen contents can give very different values."], "caution": "Some of these results are doubtful; see the notes after them.", "substrate": {"formula": "SrAl4O7", "space_group": "C2/c", "lattice_lengths_A": [13.008, 9.011, 5.534], "face": "(100)", "cells_in_the_ending": 1, "outer_planes_before_relaxing": "SrO, Al₂O₄ at 1.5 Å, Al₂O₂ at 2.2 Å (the cut goes through a plane of Sr₂O₂, and leaves it partly filled, with SrO)", "on_the_relaxed_bare_face": "each element's outermost atom lies at a depth of 0.0 Å for O, 0.3 Å for Sr and 1.1 Å for Al", "hse06_gap_eV": 5.59, "r2scan_rvv10_gap_without_spin_orbit_coupling_eV": 4.42, "spin_orbit_coupling_included": true, "bare_ionisation_energy_eV": 6.31, "bare_electron_affinity_eV": 0.72}, "film": {"formula": "ScAl3", "space_group": "Pm-3m", "lattice_lengths_A": [4.079, 4.079, 4.079], "face": "(100)", "cells_in_the_ending": 1, "outer_planes_before_relaxing": "ScAl, Al₂ at 2.0 Å", "on_the_relaxed_bare_face": "each element's outermost atom lies at a depth of 0.0 Å for Sc and 0.1 Å for Al", "note": "The lattice lengths are the unstrained crystal's, and the bare levels the strained film's.", "bare_work_function_eV": 3.76}, "fit": "6 cells of ScAl₃(100) on 2 of SrAl₄O₇(100), with [011] along [001], in 99.7 Å² and 216 atoms; the film is strained by +4.1% and −4.1% in the plane and +0.0% along its normal", "values": {"electron_barrier_eV": 0.88, "hole_barrier_eV": 4.71, "work_of_separation_J_per_m2": 0.94, "shortest_distance_across_A": 1.85, "interface_dipole_eV": 2.15}, "standard_errors": {}, "definitions": {"electron_barrier_eV": "The substrate's conduction edge less the Fermi level.", "hole_barrier_eV": "The Fermi level less the substrate's valence edge.", "work_of_separation_J_per_m2": "The energy to part the interface into two relaxed slabs, with the film still strained.", "shortest_distance_across_A": "The shortest distance between an atom of the substrate and one of the film.", "interface_dipole_eV": "How far joining raises the film's levels against the substrate's, from where a common vacuum level puts them."}, "search": ["the learned potential PET-MAD, with D3's dispersion, relaxed 32 placings of 2 pairs of endings, and has a work of separation of 1.02 J/m² for this one", "SrAl₄O₇ ends, before relaxing and in one cell of its face, in SrO, Al₂O₄ at 1.5 Å, Al₂O₂ at 2.2 Å (the cut goes through a plane of Sr₂O₂, and leaves it partly filled, with SrO)", "ScAl₃ ends, before relaxing and in one cell of its face, in ScAl, Al₂ at 2.0 Å"], "other_endings": ["in the same DFT with ScAl₃ ending in Al₂, ScAl at 2.0 Å, which ranks 0.17 J/m² behind: electron barrier 1.50 eV, hole barrier 4.09 eV, dipole +2.25 eV and work of separation 0.80 J/m², with a bare work function of 4.47 eV for ScAl₃ and Al–O nearest across (its joined cell's furthest atom, of Sr, moved 1.61 Å; less sure, for a rearranged joined cell)"], "bonding": "shortest distance across 1.85 Å (Al–O, the film's atom first); contacts within 1.17 times their covalent radii and 0.7 Å of both atoms' shortest: Al–O 1.0 per nm² at 1.85 Å, Sc–O 6.0 per nm² at 2.00–2.49 Å, Al–Sr 3.0 per nm² at 3.50–3.63 Å", "structure": {"cell_A": [[5.534, 0.0, 0.0], [0.0, 18.023, 0.0], [0.0, 0.0, 43.2]], "symbols": "Sr O O O Al Al O O Al Al O O O O Al Al O O Al Al O O Sr Sr O O O O Al Al O O Al Al O O O O Al Al O O Al Al O O Sr Sr O O O O Al Al O O Al Al O O O O Al Al O O Al Al O O Sr O Sr O O O Al Al O O Al Al O O O O Al Al O O Al Al O O Sr Sr O O O O Al Al O O Al Al O O O O Al Al O O Al Al O O Sr Sr O O O O Al Al O O Al Al O O O O Al Al O O Al Al O O Sr O Al Al Sc Al Al Al Sc Al Al Al Sc Al Al Al Sc Al Al Al Sc Al Al Al Sc Al Al Al Sc Al Al Al Sc Al Al Al Sc Al Al Al Sc Al Al Al Sc Al Al Al Sc Al Al Al Sc Al Al Al Sc Al Al Al Sc Al Al Al Sc Al Al Al Sc Al Al Al Sc Al", "substrate_atoms": 144, "positions_from_the_learned_potential_A": [[4.38, 6.59, 6.96], [3.36, 8.81, 6.67], [0.37, 4.99, 7.8], [3.28, 4.5, 7.63], [2.05, 8.6, 7.93], [4.4, 0.75, 7.77], [2.35, 6.95, 8.28], [5.16, 2.24, 7.64], [1.94, 5.26, 8.42], [4.73, 3.77, 8.25], [0.23, 8.62, 8.39], [2.95, 0.81, 8.85], [1.82, 4.8, 10.13], [4.58, 3.91, 10.09], [0.21, 8.2, 10.28], [2.98, 0.79, 10.58], [5.22, 6.61, 10.75], [2.55, 2.28, 11.29], [0.23, 4.98, 10.94], [3.04, 3.9, 11.03], [1.74, 8.63, 10.99], [4.57, 0.25, 11.02], [0.55, 1.71, 12.51], [3.32, 7.3, 12.51], [0.55, 4.28, 12.51], [3.32, 4.73, 12.51], [2.1, 0.35, 14.0], [4.87, 8.66, 14.0], [3.67, 3.97, 14.04], [0.91, 5.04, 14.04], [4.22, 2.34, 14.08], [1.45, 6.68, 14.08], [3.67, 0.78, 14.62], [0.91, 8.23, 14.62], [2.08, 4.0, 14.89], [4.85, 5.01, 14.89], [3.58, 0.5, 16.39], [0.81, 8.51, 16.39], [1.99, 3.72, 16.66], [4.76, 5.29, 16.66], [1.45, 2.17, 17.2], [4.22, 6.84, 17.2], [1.99, 0.54, 17.24], [4.76, 8.47, 17.24], [3.56, 4.16, 17.28], [0.8, 4.86, 17.28], [2.35, 6.22, 18.76], [5.12, 2.79, 18.76], [2.35, 8.78, 18.76], [5.12, 0.23, 18.76], [3.89, 4.89, 20.19], [1.14, 4.25, 20.2], [5.42, 8.57, 20.36], [2.67, 0.61, 20.28], [0.43, 6.93, 20.73], [3.21, 2.23, 20.32], [5.42, 5.26, 20.88], [2.7, 3.79, 20.85], [3.79, 8.71, 21.13], [1.07, 0.64, 21.2], [5.35, 4.66, 22.6], [2.59, 4.07, 22.61], [3.68, 8.28, 22.84], [1.03, 0.76, 23.03], [3.46, 6.59, 22.96], [1.16, 2.19, 23.97], [3.8, 4.99, 23.62], [1.09, 3.82, 23.53], [5.21, 8.76, 23.37], [2.43, 17.89, 23.4], [1.0, 6.83, 23.44], [1.29, 4.88, 24.9], [4.38, 15.61, 6.96], [3.36, 17.82, 6.67], [0.37, 14.0, 7.8], [3.28, 13.52, 7.63], [2.05, 17.61, 7.93], [4.4, 9.76, 7.77], [2.35, 15.96, 8.28], [5.16, 11.25, 7.64], [1.94, 14.27, 8.42], [4.73, 12.78, 8.25], [0.23, 17.63, 8.39], [2.95, 9.83, 8.85], [1.82, 13.81, 10.13], [4.58, 12.92, 10.09], [0.21, 17.21, 10.28], [2.98, 9.8, 10.58], [5.22, 15.62, 10.75], [2.55, 11.29, 11.29], [0.23, 13.99, 10.94], [3.04, 12.91, 11.03], [1.74, 17.64, 10.99], [4.57, 9.26, 11.02], [0.55, 10.73, 12.51], [3.32, 16.31, 12.51], [0.55, 13.29, 12.51], [3.32, 13.75, 12.51], [2.1, 9.36, 14.0], [4.87, 17.67, 14.0], [3.67, 12.98, 14.04], [0.91, 14.05, 14.04], [4.22, 11.35, 14.08], [1.45, 15.69, 14.08], [3.67, 9.8, 14.62], [0.91, 17.24, 14.62], [2.08, 13.01, 14.89], [4.85, 14.02, 14.89], [3.58, 9.52, 16.39], [0.81, 17.52, 16.39], [1.99, 12.73, 16.66], [4.76, 14.3, 16.66], [1.45, 11.18, 17.2], [4.22, 15.85, 17.2], [1.99, 9.55, 17.24], [4.76, 17.49, 17.24], [3.56, 13.17, 17.28], [0.8, 13.87, 17.28], [2.35, 15.23, 18.76], [5.12, 11.8, 18.76], [2.35, 17.79, 18.76], [5.12, 9.24, 18.76], [3.97, 13.9, 20.21], [1.21, 13.28, 20.21], [5.5, 17.54, 20.3], [2.62, 9.65, 20.22], [0.54, 15.93, 20.71], [3.18, 11.24, 20.08], [5.49, 14.28, 20.92], [2.77, 12.75, 20.76], [3.91, 17.66, 21.11], [1.1, 9.66, 21.22], [0.02, 13.69, 22.65], [2.85, 12.65, 22.52], [3.86, 17.21, 22.82], [0.96, 9.83, 23.04], [3.73, 15.49, 22.92], [0.57, 11.29, 23.89], [3.88, 13.87, 23.56], [1.32, 12.77, 23.47], [5.27, 17.77, 23.68], [2.34, 8.97, 23.73], [1.19, 15.82, 23.48], [2.22, 13.92, 24.44], [1.0, 15.78, 36.53], [1.0, 0.76, 36.52], [5.15, 17.28, 34.42], [2.39, 17.28, 34.49], [1.01, 15.78, 32.4], [1.01, 0.76, 32.4], [5.12, 17.29, 30.39], [2.36, 17.29, 30.37], [0.94, 15.82, 28.33], [0.92, 0.76, 28.3], [5.05, 17.41, 26.13], [2.29, 17.23, 26.5], [1.0, 3.77, 36.53], [1.0, 6.77, 36.52], [5.15, 5.26, 34.42], [2.39, 5.27, 34.49], [1.01, 3.76, 32.4], [1.01, 6.77, 32.4], [5.15, 5.27, 30.33], [2.38, 5.26, 30.34], [0.98, 3.7, 28.28], [1.1, 6.78, 28.25], [5.21, 5.2, 26.3], [2.49, 5.31, 26.26], [3.77, 0.76, 36.53], [3.77, 3.76, 36.52], [2.39, 2.26, 34.42], [5.15, 2.26, 34.49], [3.77, 0.76, 32.4], [3.77, 3.76, 32.4], [2.35, 2.26, 30.38], [5.12, 2.27, 30.35], [3.68, 0.76, 28.31], [3.68, 3.74, 28.27], [2.21, 2.12, 26.05], [4.98, 2.26, 26.46], [1.0, 9.77, 36.53], [1.0, 12.78, 36.52], [5.15, 11.27, 34.42], [2.39, 11.27, 34.49], [1.01, 9.77, 32.4], [1.01, 12.78, 32.4], [5.19, 11.27, 30.39], [2.43, 11.27, 30.36], [1.08, 9.78, 28.29], [1.01, 12.74, 28.3], [5.31, 11.22, 26.03], [2.54, 11.31, 26.54], [3.77, 6.77, 36.53], [3.77, 9.77, 36.52], [2.39, 8.27, 34.42], [5.15, 8.27, 34.49], [3.77, 6.77, 32.4], [3.77, 9.77, 32.4], [2.43, 8.26, 30.36], [5.2, 8.26, 30.34], [3.82, 6.85, 28.26], [3.88, 9.79, 28.3], [2.53, 8.53, 26.09], [5.29, 8.23, 26.44], [3.77, 12.78, 36.53], [3.77, 15.78, 36.52], [2.39, 14.28, 34.42], [5.15, 14.28, 34.49], [3.77, 12.77, 32.4], [3.77, 15.78, 32.4], [2.39, 14.28, 30.36], [5.16, 14.28, 30.38], [3.86, 12.77, 28.34], [3.77, 15.84, 28.33], [2.4, 14.27, 26.4], [5.14, 14.28, 26.37]], "relaxed_positions_A": [[4.38, 6.59, 6.96], [3.36, 8.81, 6.67], [0.37, 4.99, 7.8], [3.28, 4.5, 7.63], [2.05, 8.6, 7.93], [4.4, 0.75, 7.77], [2.35, 6.95, 8.28], [5.16, 2.24, 7.64], [1.94, 5.26, 8.42], [4.73, 3.77, 8.25], [0.23, 8.62, 8.39], [2.95, 0.81, 8.85], [1.82, 4.8, 10.13], [4.58, 3.91, 10.09], [0.21, 8.2, 10.28], [2.98, 0.79, 10.58], [5.22, 6.61, 10.75], [2.55, 2.28, 11.29], [0.23, 4.98, 10.94], [3.04, 3.9, 11.03], [1.74, 8.63, 10.99], [4.57, 0.25, 11.02], [0.55, 1.71, 12.51], [3.32, 7.3, 12.51], [0.55, 4.28, 12.51], [3.32, 4.73, 12.51], [2.1, 0.35, 14.0], [4.87, 8.66, 14.0], [3.67, 3.97, 14.04], [0.91, 5.04, 14.04], [4.22, 2.34, 14.08], [1.45, 6.68, 14.08], [3.67, 0.78, 14.62], [0.91, 8.23, 14.62], [2.08, 4.0, 14.89], [4.85, 5.01, 14.89], [3.58, 0.5, 16.39], [0.81, 8.51, 16.39], [1.99, 3.72, 16.66], [4.76, 5.29, 16.66], [1.45, 2.17, 17.2], [4.22, 6.84, 17.2], [1.99, 0.54, 17.24], [4.76, 8.47, 17.24], [3.56, 4.16, 17.28], [0.8, 4.86, 17.28], [2.35, 6.22, 18.76], [5.12, 2.79, 18.76], [2.35, 8.78, 18.76], [5.12, 0.23, 18.76], [3.91, 4.87, 20.15], [1.16, 4.27, 20.15], [5.41, 8.58, 20.37], [2.66, 0.6, 20.29], [0.44, 6.93, 20.67], [3.2, 2.23, 20.26], [5.43, 5.27, 20.86], [2.7, 3.79, 20.83], [3.78, 8.71, 21.12], [1.05, 0.66, 21.19], [5.39, 4.65, 22.57], [2.6, 4.06, 22.58], [3.69, 8.26, 22.84], [1.03, 0.75, 23.04], [3.45, 6.56, 22.9], [1.22, 2.18, 23.97], [3.83, 4.98, 23.6], [1.11, 3.81, 23.53], [5.23, 8.73, 23.31], [2.4, 17.84, 23.36], [1.01, 6.81, 23.43], [1.3, 4.87, 24.9], [4.38, 15.61, 6.96], [3.36, 17.82, 6.67], [0.37, 14.0, 7.8], [3.28, 13.52, 7.63], [2.05, 17.61, 7.93], [4.4, 9.76, 7.77], [2.35, 15.96, 8.28], [5.16, 11.25, 7.64], [1.94, 14.27, 8.42], [4.73, 12.78, 8.25], [0.23, 17.63, 8.39], [2.95, 9.83, 8.85], [1.82, 13.81, 10.13], [4.58, 12.92, 10.09], [0.21, 17.21, 10.28], [2.98, 9.8, 10.58], [5.22, 15.62, 10.75], [2.55, 11.29, 11.29], [0.23, 13.99, 10.94], [3.04, 12.91, 11.03], [1.74, 17.64, 10.99], [4.57, 9.26, 11.02], [0.55, 10.73, 12.51], [3.32, 16.31, 12.51], [0.55, 13.29, 12.51], [3.32, 13.75, 12.51], [2.1, 9.36, 14.0], [4.87, 17.67, 14.0], [3.67, 12.98, 14.04], [0.91, 14.05, 14.04], [4.22, 11.35, 14.08], [1.45, 15.69, 14.08], [3.67, 9.8, 14.62], [0.91, 17.24, 14.62], [2.08, 13.01, 14.89], [4.85, 14.02, 14.89], [3.58, 9.52, 16.39], [0.81, 17.52, 16.39], [1.99, 12.73, 16.66], [4.76, 14.3, 16.66], [1.45, 11.18, 17.2], [4.22, 15.85, 17.2], [1.99, 9.55, 17.24], [4.76, 17.49, 17.24], [3.56, 13.17, 17.28], [0.8, 13.87, 17.28], [2.35, 15.23, 18.76], [5.12, 11.8, 18.76], [2.35, 17.79, 18.76], [5.12, 9.24, 18.76], [3.98, 13.88, 20.16], [1.21, 13.3, 20.18], [5.49, 17.55, 20.31], [2.61, 9.65, 20.23], [0.53, 15.93, 20.66], [3.16, 11.25, 20.02], [5.49, 14.28, 20.92], [2.77, 12.75, 20.74], [3.91, 17.67, 21.11], [1.09, 9.68, 21.21], [0.04, 13.67, 22.63], [2.85, 12.65, 22.49], [3.85, 17.18, 22.82], [0.97, 9.82, 23.05], [3.75, 15.46, 22.86], [0.57, 11.28, 23.89], [3.89, 13.86, 23.58], [1.34, 12.75, 23.46], [5.25, 17.77, 23.68], [2.34, 8.94, 23.72], [1.18, 15.8, 23.49], [2.23, 13.91, 24.43], [0.98, 15.76, 36.56], [0.98, 0.74, 36.56], [5.13, 17.26, 34.46], [2.36, 17.26, 34.53], [0.98, 15.75, 32.43], [0.98, 0.74, 32.44], [5.11, 17.26, 30.4], [2.34, 17.27, 30.4], [0.95, 15.8, 28.35], [0.91, 0.74, 28.31], [5.06, 17.39, 26.13], [2.3, 17.2, 26.48], [0.98, 3.74, 36.56], [0.98, 6.74, 36.56], [5.13, 5.24, 34.46], [2.36, 5.24, 34.53], [0.98, 3.74, 32.43], [0.98, 6.74, 32.44], [5.12, 5.25, 30.36], [2.35, 5.24, 30.38], [0.95, 3.7, 28.29], [1.05, 6.75, 28.27], [5.15, 5.17, 26.29], [2.43, 5.26, 26.32], [3.74, 0.74, 36.56], [3.75, 3.74, 36.56], [2.36, 2.24, 34.46], [5.13, 2.24, 34.53], [3.75, 0.73, 32.43], [3.75, 3.74, 32.44], [2.33, 2.24, 30.39], [5.1, 2.23, 30.37], [3.68, 0.74, 28.32], [3.68, 3.72, 28.3], [2.2, 2.1, 26.05], [4.96, 2.25, 26.47], [0.98, 9.75, 36.56], [0.98, 12.75, 36.56], [5.13, 11.25, 34.46], [2.36, 11.25, 34.53], [0.98, 9.75, 32.43], [0.98, 12.75, 32.44], [5.17, 11.25, 30.4], [2.4, 11.23, 30.38], [1.06, 9.76, 28.29], [1.01, 12.71, 28.32], [5.29, 11.22, 26.0], [2.53, 11.3, 26.52], [3.74, 6.75, 36.56], [3.75, 9.75, 36.56], [2.36, 8.24, 34.46], [5.13, 8.24, 34.53], [3.75, 6.74, 32.43], [3.75, 9.75, 32.44], [2.4, 8.23, 30.38], [5.16, 8.25, 30.37], [3.8, 6.82, 28.28], [3.84, 9.77, 28.32], [2.49, 8.5, 26.09], [5.25, 8.21, 26.43], [3.74, 12.75, 36.56], [3.75, 15.76, 36.56], [2.36, 14.25, 34.46], [5.13, 14.25, 34.53], [3.75, 12.75, 32.43], [3.75, 15.76, 32.44], [2.36, 14.26, 30.39], [5.13, 14.25, 30.41], [3.82, 12.74, 28.35], [3.75, 15.79, 28.34], [2.39, 14.24, 26.4], [5.12, 14.27, 26.36]], "largest_force_eV_per_A": 0.017}, "notes_on_the_results": {"warnings": ["SrAl₄O₇'s bare levels, and so the dipole, are those of its partly filled plane, and may be far from a real surface's. So may the line-up, where the crystals hardly bond.", "The joined cell has rearranged, moving an atom of Sr in SrAl₄O₇ by 1.7 Å, and another search could end elsewhere."]}, "run_times": ["structure search with the learned potential PET-MAD and D3 (216 atoms): 671 s on 16 vCPUs (AMD EPYC).", "r²SCAN+rVV10 potentials and edges of a bulk crystal in our DFT code (24 atoms): 6 s on 16 vCPUs (AMD EPYC).", "HSE06 band edges of a bulk crystal in our DFT code (24 atoms): 15 s on 16 vCPUs (AMD EPYC).", "r²SCAN+rVV10 relaxation of a slab in our DFT code, 5 runs (72 to 216 atoms): 29 to 1,400 s each on 16 vCPUs (AMD EPYC, Intel Xeon).", "r²SCAN+rVV10 single point of a slab in our DFT code, 5 runs (72 to 216 atoms): 21 to 368 s each on 16 vCPUs (AMD EPYC)."]}